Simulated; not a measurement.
{"property": "how strain changes a point defect's energies", "host": "zinc-blende GaP", "formula": "GaP", "defect": "Mg on a site of Ga paired with S on a site of P", "symbol": "Mg_Ga–S_P", "method": "Plane-wave PAW DFT, in a supercell of 256 sites with one k-point away from Γ, Gaussian smearing of 0.01 eV and no symmetry, at 0 K and without vibrations, dispersion or spin–orbit coupling. Each charge starts from its own lowest site, structure and spin, which a search of many sites, rebonded shapes and random moves had found in r²SCAN and HSE06, without strain and with an older build. HSE06 relaxed the atoms to 0.005 eV/Å without strain, and to 0.01 at each strain of the series. DD-r²SCAN and r²SCAN each moved the atoms again, without strain. Each method has its own lattice and elastic constants, and its cutoff's middle is 390 eV in HSE06, 450 eV in DD-r²SCAN and 450 eV in r²SCAN. DD-r²SCAN is a dielectric-dependent global hybrid on r²SCAN, whose 10.7% of exact exchange is the inverse of r²SCAN's optical permittivity. G₀W₀ gives only the slope of the host's gap, on r²SCAN's orbitals and lattice and among 6×6×6 k-points. Each relaxed cell was searched for lower electronic states. A strained one starts from the unstrained structure and magnetic order, so another form may come lower under strain. Dipoles come from the stress less the perfect supercell's, averaged over the defect's own symmetry.", "known_error": "Against measurements, and as a share of their mean size, HSE06 missed the volumes of 12 dopants in Si, Ge, GaAs and diamond by 20% on average, the pressure shifts of 16 levels in Si, Ge, GaAs and InP by 19%, and the traceless dipoles of 6 defects in Si and diamond by 26%, with every clear sign right. Most of those levels' shifts are largely the band's own. No other host was checked, and so no oxide or nitride.", "definitions": "Strain and stress are positive in tension. The conventional cell's a lies along x and its b in the plane of x and y, and tensors are listed as xx, yy, zz, yz, xz and xy. The elastic dipole is minus the formation energy's slope in the strain, with the atoms' chemical potentials fixed. The relaxation volume is that energy's slope in the pressure, where 1 Å³ is 6.24 meV/GPa. It's the crystal's change of volume at a fixed number of sites. An atom's listed neighbours are only its nearest, and may leave out bonds that are over about a tenth longer. Under biaxial strain the crystal is a film on the named plane with a free face, and under uniaxial stress a bar along the named direction with free sides, both by linear elasticity. Slopes are for the printed orientation under each equivalent plane or direction. The series takes at each sign the one that lowers the energy most, as if the defect could turn.", "notes": [], "host_crystal": {"space_group": "F-43m", "a_b_c_Å": {"HSE06": [5.465, 5.465, 5.465], "DD-r²SCAN": [5.444, 5.444, 5.444], "r²SCAN": [5.452, 5.452, 5.452]}, "volume_per_atom_Å3": {"HSE06": 20.4, "DD-r²SCAN": 20.17, "r²SCAN": 20.26}, "bulk_modulus_GPa": {"HSE06": 88, "DD-r²SCAN": 91, "r²SCAN": 88}, "elastic_constants_in_HSE06_GPa": {"C11": 142, "C12": 61, "C44": 72}, "band_gap_eV": {"HSE06": 2.27, "DD-r²SCAN": 2.35, "r²SCAN": 1.85}, "gap_under_pressure_meV_per_GPa": {"HSE06": -20.1, "DD-r²SCAN": -17.8, "r²SCAN": -19.1, "G₀W₀": -13.3}}, "states": [{"charge": 0, "net_spin_μB": 0, "structure_in_HSE06": {"point_group_within_0.04_Å": "3m", "in_words": "One Mg has 3 P at 2.46 Å and 1 S at 2.49 Å, and lies on a site of Ga, which in the perfect crystal has 4 neighbours at a mean 2.37 Å. One S has 3 Ga at 2.41 Å and 1 Mg at 2.49 Å, and lies 0.17 Å from a site of P, which in the perfect crystal has 4 neighbours at a mean 2.37 Å.", "nearest_atoms_Å": ["Mg -0.72 -0.72 0.72", "S 0.72 0.72 -0.72", "Ga -0.78 2.05 -2.05", "Ga 2.05 2.05 0.78", "Ga 2.05 -0.78 -2.05", "P -2.15 0.68 2.15", "P -2.15 -2.15 -0.68", "P 0.68 -2.15 2.15"]}, "Bader_charges_and_volumes_in_HSE06": "Mg +1.61 e and 6.5 Å³; S -1.13 e and 28.5 Å³; the perfect host's Ga +0.97 e and 14.6 Å³; the perfect host's P -0.97 e and 26.2 Å³", "elastic_dipole_eV": {"HSE06": [3.7, 3.7, 3.7, 0.2, 0.2, -0.2], "DD-r²SCAN": [4.0, 4.0, 4.0, 0.3, 0.3, -0.3], "r²SCAN": [3.9, 3.9, 3.9, 0.3, 0.3, -0.3]}, "relaxation_volume_Å3": {"HSE06": 6.8, "DD-r²SCAN": 7.0, "r²SCAN": 7.2}, "slopes_of_the_formation_energy": {"meV_per_%_of_biaxial_strain": {"(0 0 1), (0 1 0), (1 0 0)": {"HSE06": -42, "DD-r²SCAN": -46, "r²SCAN": -45}}, "meV_per_%_of_strain_under_uniaxial_stress": {"[1 1 0], [1 0 -1], [0 1 -1]": {"HSE06": -18, "DD-r²SCAN": -20, "r²SCAN": -19}, "[1 -1 0], [0 1 1], [1 0 1]": {"HSE06": -23, "DD-r²SCAN": -25, "r²SCAN": -25}}}}], "agreement_of_the_methods": "Each of the defect's volumes and slopes has 3 methods. Of the 4 that aren't close to zero, they agree on every sign, and their range is a median 7% of the largest size.", "series_in_HSE06": {"hydrostatic_pressure": {"volume_change_%": [-1.5, 0.0, 1.5], "pressure_GPa": [1.36, 0.0, -1.27], "band_gap_eV": [2.246, 2.271, 2.295], "charge_0": {"change_in_formation_energy_meV": [56, 0, -56], "mean_distance_from_Mg_to_its_3_nearest_P_Å": [2.448, 2.462, 2.475], "mean_distance_from_S_to_its_3_nearest_Ga_Å": [2.399, 2.412, 2.426]}}, "biaxial_strain_on_(0 0 1)_unless_another_is_named": {"strain_%": [-2.0, -1.0, 0.0, 1.0, 2.0], "stress_GPa": [-3.21, -1.55, 0.0, 1.46, 2.82], "volume_change_per_unit_strain": 1.14, "band_gap_eV": [2.046, 2.16, 2.271, 2.114, 1.959], "charge_0": {"change_in_formation_energy_meV": [71, 39, 0, -46, -97], "mean_distance_from_Mg_to_its_3_nearest_P_Å": [2.442, 2.452, 2.462, 2.472, 2.482], "mean_distance_from_S_to_its_3_nearest_Ga_Å": [2.392, 2.402, 2.412, 2.423, 2.433]}}, "uniaxial_stress_along_[1 1 0]_unless_another_is_named": {"strain_%": [-1.0, 0.0, 1.0], "stress_GPa": [-1.5, 0.0, 1.44], "volume_change_per_unit_strain": 0.56, "band_gap_eV": [2.175, 2.271, 2.183], "charge_0": {"direction": ["[1 1 0]", null, "[1 -1 0]"], "change_in_formation_energy_meV": [17, 0, -25], "mean_distance_from_Mg_to_its_3_nearest_P_Å": [2.458, 2.462, 2.468], "mean_distance_from_S_to_its_3_nearest_Ga_Å": [2.409, 2.412, 2.419]}}}, "run_times": ["HSE06 relaxation and search for lower states of the perfect supercell, in the DFT code (256 atoms): 56 s on one H200.", "HSE06 relaxation and search for lower states, in the DFT code (256 atoms): 63 s on one H100.", "HSE06 relaxations and searches for lower states under strain of the perfect supercell, in the DFT code, 3 runs (256 atoms): 96 to 100 s each on one H200.", "HSE06 relaxations and searches for lower states under strain of the perfect supercell, in the DFT code (256 atoms): 179 s on one H100.", "HSE06 relaxations and searches for lower states under strain, in the DFT code (256 atoms): 447 s on one H100.", "DD-r²SCAN relaxation and search for lower states of the perfect supercell, in the DFT code (256 atoms): 72 s on one H100.", "DD-r²SCAN relaxation and search for lower states, in the DFT code (256 atoms): 81 s on one H100.", "r²SCAN relaxation and search for lower states of the perfect supercell, in the DFT code (256 atoms): 176 s on 32 vCPUs (AMD EPYC).", "r²SCAN relaxation and search for lower states, in the DFT code (256 atoms): 266 s on 32 vCPUs (AMD EPYC 9755)."]}